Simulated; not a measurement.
{"formula": "Fr3WH7", "space_group": "Fmm2", "property": "orbital make-up of the electronic states", "method": {"name": "r²SCAN, with Löwdin's projections of the states", "program": "our DFT code", "known_error": "In our tests on 61 crystals, our DFT code and VASP agreed within 0.05 eV on a centre and 1 point on a share nine times in ten, but another choice of orbitals often changes a share by 10 to 60% of itself, and typically moves a centre by 0.1 eV, or by 0.3 for an early metal's d and 0.7 for a metal's p."}, "notes": ["Our DFT code projects the states on free atoms' orbitals, made orthogonal by Löwdin's method, and our own script averages over energy, so counts and shares are approximate.", "A shell's centre is the mean energy of the middle 80% of its filled states, over all its element's atoms, and its marks are the means around their 10% and 90% points. Its count includes its share of the bonds, so a formally empty shell has one too.", "Energies are from the valence-band top, and states are counted down to −12 eV, or −17 for W 5d. A shell may have gaps between its marks, so its centre is a mean and needn't be a level. Weight in a distant band can pull a mark far out, and the centre too.", "The shares of the highest filled and the lowest empty state are means over any states that are degenerate with them. Those within 0.3 eV can differ, since a flatter band nearby can outweigh that state.", "The rest of the states lies in shells that aren't named, such as most elements' outer s, or in no orbital, as between the atoms. At the lowest empty state it is so large that the named shells are a poor description. Most metals' empty p shells aren't projected on, so their neighbours' counts and shares take in part of that weight.", "These states are calculated without spin–orbit coupling, which would split W 5d.", "The remaining notes are on the crystal's structure and ground state.", "Nearly all the compounds of Fr from which the hull is built are copies of like elements' compounds, so a missing competing phase is likelier than usual.", "The magnetic orders were compared without spin–orbit coupling, which is strong on W, and can change which is lowest.", "r²SCAN can choose the wrong magnetic order, or give one to a crystal that really has none."], "caution": "The crystal's structure or ground state is in some doubt; see the notes after the results.", "structure": {"cell": {"a": 9.502, "b": 10.028, "c": 9.269}, "sites": [["Fr", "4a", 0, 0, 0], ["Fr", "8b", 0.25, 0.25, 0.2373], ["W", "4a", 0, 0, 0.4812], ["H", "4a", 0, 0, 0.677], ["H", "8c", 0, 0.1859, 0.4812], ["H", "8d", 0.1074, 0, 0.3239], ["H", "8d", 0.182, 0, 0.5367]], "relaxed_in": "r²SCAN", "starting_structure": "a guess, made by putting other elements into another crystal's structure, with its cell estimated from like compounds, by learned potentials and a fit to DFT's volumes"}, "values": {"filled_shells": {"W 5d": {"electrons_per_atom": 4.9, "centre_eV": -1.81, "lower_mark_eV": -3.6, "upper_mark_eV": -0.1}, "H 1s": {"electrons_per_atom": 1.4, "centre_eV": -2.76, "lower_mark_eV": -5.7, "upper_mark_eV": -2.0}}, "shares_within_0.3_eV_of_the_valence_band_top_percent": {"W 5d": 95, "the rest": 4}, "shares_within_0.3_eV_of_the_conduction_band_bottom_percent": {"W 5d": 67, "H 1s": 1, "the rest": 31}, "shares_of_the_highest_filled_state_percent": {"W 5d": 97, "the rest": 3}, "shares_of_the_lowest_empty_state_percent": {"W 5d": 59, "the rest": 41}}, "ground_state": {"method": "r²SCAN", "program": "our DFT code", "energy_above_hull_meV_per_atom": 0, "magnetic_order": "antiferromagnetic"}, "notes_on_the_results": {"notes": ["The remaining notes are on the crystal's structure and ground state.", "Without a U, the gap in r²SCAN of a compound with moments on an open d shell can be several times too narrow."]}, "run_times": {"this_property": ["Our DFT code, r²SCAN single point with density of states (22 atoms, 48 k-points, 384-point k-mesh for the density of states, spin-polarised): 1.9 min on 16 vCPUs (Intel Xeon)."]}}